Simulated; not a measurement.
{"material": "I-42d AgGaSe₂(101) on P4₂/mnm GeO₂(110)", "family": "junctions of semiconductors and insulators", "design": {"substrate": "GeO2", "film": "AgGaSe2", "fit": 1}, "method": "One abrupt interface between two stoichiometric slabs in vacuum, at 0 K, with the film strained to the substrate. Indices are on the axes of each space group's standard setting. Each crystal was relaxed beforehand in r²SCAN+rVV10 in VASP. The learned potential PET-MAD ranked its faces and endings, and with D3 chose the arrangement, and but for magnetic metals and some other magnets set the film's thinning and inner displacements and each slab's far face, which DFT holds as they are. r²SCAN+rVV10 in our DFT code (PAW, 480 eV, dipole correction) relaxed up to 6 Å on each side of the interface, and the same atoms of each slab alone, for up to three pairs of endings. The values are those of the pair with the highest work of separation less the cost of its two cuts, which is the potential's less what the bare slabs gain in DFT. Band edges are those of the unstrained bulk crystals in HSE06, plus any spin–orbit shift from r²SCAN in VASP, lined up by the atoms' potentials in each slab's middle, and followed to the interface along any field there.", "check_against_measurements": {"summary": "The valence offsets were compared with published measurements on 103 pairs, whatever face was measured, and the conduction offsets on 40, many of them derived from measured gaps. They were 0.91 and 0.93 eV off (root mean square). Half of the valence offsets were within 0.38 eV, but 19 missed by over 1 eV, and the worst by 3.9 eV. Sorted afterwards, those with a face that is said to be made neutral by a partly filled plane, or with a warning of a field, did no better than predicting no change, and those with a gap of over 6 eV were about 1.2 eV off. The work and the dipole are unchecked. About a fifth of the library was added after this comparison: most of its magnets, ordered alloys and semimetals, every crystal of over 24 atoms, and those with Pr, Nd or a noble gas.", "properties": {"valence offset": {"bar": "missed, with a mean error in a change of 0.92 eV, against a bar of 0.35 and 1.76 for predicting no change", "least_change_taken_as_resolved": "0.95 eV"}, "conduction offset": {"bar": "missed, with a mean error in a change of 0.70 eV, against a bar of 0.35 and 1.42 for predicting no change", "least_change_taken_as_resolved": "0.95 eV"}}}, "known_limit": "Our DFT code often warns that a k-mesh, which is shifted off Γ, lacks the crystal's symmetry. For 107 bulk crystals with that warning, the HSE06 gaps were within 0.1 eV of VASP's. Its effect on the slabs is untested.", "warnings": ["Nothing tests how far the two crystals would react in time, or whether this interface could be grown. Other faces, endings or oxygen contents can give very different values."], "substrate": {"formula": "GeO2", "space_group": "P4_2/mnm", "lattice_lengths_A": [4.4, 4.4, 2.875], "face": "(110)", "cells_in_the_ending": 1, "outer_planes_before_relaxing": "O, Ge₂O₂ at 1.2 Å, O at 2.4 Å", "on_the_relaxed_bare_face": "each element's outermost atom lies at a depth of 0.0 Å for O and 1.1 Å for Ge", "hse06_gap_eV": 3.75, "r2scan_rvv10_gap_without_spin_orbit_coupling_eV": 2.51, "spin_orbit_coupling_included": true, "bare_ionisation_energy_eV": 9.32, "bare_electron_affinity_eV": 5.57}, "film": {"formula": "AgGaSe2", "space_group": "I-42d", "lattice_lengths_A": [5.982, 5.982, 10.955], "face": "(101)", "cells_in_the_ending": 1, "outer_planes_before_relaxing": "Se, Ga at 0.5 Å, Se at 1.2 Å, Ga at 1.8 Å", "on_the_relaxed_bare_face": "each element's outermost atom lies at a depth of 0.0 Å for Se, 1.1 Å for Ga and 3.1 Å for Ag", "note": "The lattice lengths are the unstrained crystal's, and the bare levels the strained film's.", "hse06_gap_eV": 1.39, "r2scan_rvv10_gap_without_spin_orbit_coupling_eV": 0.83, "spin_orbit_coupling_included": true, "bare_ionisation_energy_eV": 5.95, "bare_electron_affinity_eV": 4.56}, "fit": "1 cell of AgGaSe₂(101) on 2 of GeO₂(110), with [010] along [001], in 35.8 Å² and 112 atoms; the film is strained by −0.3% and −3.9% in the plane and +2.6% along its normal", "values": {"valence_offset_eV": 2.9, "conduction_offset_eV": 0.54, "work_of_separation_J_per_m2": 0.81, "shortest_distance_across_A": 1.95, "interface_dipole_eV": -0.47, "alignment": "staggered (type II), with the lower conduction edge in GeO₂ and the higher valence edge in AgGaSe₂"}, "standard_errors": {"work_of_separation_J_per_m2": 0.01, "valence_offset_eV": 0.17, "conduction_offset_eV": 0.17, "interface_dipole_eV": 0.27, "shortest_distance_across_A": 0.18}, "definitions": {"valence_offset_eV": "The film's valence edge less the substrate's.", "conduction_offset_eV": "The film's conduction edge less the substrate's.", "work_of_separation_J_per_m2": "The energy to part the interface into two relaxed slabs, with the film still strained.", "shortest_distance_across_A": "The shortest distance between an atom of the substrate and one of the film.", "interface_dipole_eV": "How far joining raises the film's levels against the substrate's, from where a common vacuum level puts them.", "standard_errors": "Rough allowances for tied endings, a field in a slab, charge in r²SCAN's bands or a semimetal's gap on the k-mesh. They aren't statistical, and leave out the method's own error."}, "search": ["the learned potential PET-MAD, with D3's dispersion, relaxed 32 placings of 2 pairs of endings, and has a work of separation of 0.75 J/m² for this one", "GeO₂ ends, before relaxing and in one cell of its face, in O, Ge₂O₂ at 1.2 Å, O at 2.4 Å", "AgGaSe₂ ends, before relaxing and in one cell of its face, in Se, Ga at 0.5 Å, Se at 1.2 Å, Ga at 1.8 Å"], "other_endings": ["in the same DFT with AgGaSe₂ ending in Ag, Se at 0.7 Å, Ag at 1.3 Å, Se at 2.1 Å, which ranks 0.02 J/m² behind: valence offset +2.57 eV, conduction offset +0.21 eV, dipole −1.01 eV and work of separation 0.79 J/m², with a bare ionisation energy of 5.73 eV for AgGaSe₂ and Ag–O nearest across (its joined cell's furthest atom, of Ag, moved 0.94 Å)", "another pair of endings ties with the first, in this ranking or in the potential's alone, so its values could have come first"], "bonding": "shortest distance across 1.95 Å (Ga–O, the film's atom first); contacts within 1.17 times their covalent radii and 0.7 Å of both atoms' shortest: Ga–O 2.8 per nm² at 1.95 Å, Se–Ge 2.8 per nm² at 2.61 Å", "structure": {"cell_A": [[-5.751, 0.0, 0.0], [-2.875, -6.222, 0.0], [0.0, 0.0, 60.48]], "symbols": "O Ge Ge O O O O Ge Ge O O O O Ge Ge O O O O Ge Ge O O O O Ge Ge O O O O Ge Ge O O O O Ge Ge O O O O Ge Ge O O O O Ge Ge O O O O Ge Ge O O O O Ge Ge O O O O Ge Ge O O O Ag Se Ag Se Ga Se Ga Se Ag Se Ag Se Ga Se Ga Se Ag Se Ag Se Ga Se Ga Se Ag Se Ag Se Ga Se Ga Se Ag Se Ag Se Ga Se Ga Se", "substrate_atoms": 72, "positions_from_the_learned_potential_A": [[-5.75, -6.22, 7.75], [-5.75, -3.11, 9.13], [-1.44, -0.0, 8.82], [-4.31, -4.26, 8.85], [-4.31, -1.96, 8.84], [-2.87, -0.01, 10.19], [-5.75, -3.11, 10.93], [-2.88, -0.0, 12.06], [-4.31, -3.11, 12.17], [-4.31, -1.22, 12.12], [-4.31, -5.0, 12.11], [-5.75, -3.11, 13.33], [-2.88, 0.0, 14.02], [-5.75, -3.11, 15.23], [-1.44, 0.0, 15.23], [-4.31, -4.32, 15.23], [-4.31, -1.9, 15.23], [-2.88, 0.0, 16.44], [-5.75, -3.11, 17.13], [-2.88, 0.0, 18.34], [-4.31, -3.11, 18.34], [-4.31, -1.21, 18.34], [-4.31, -5.01, 18.34], [-5.75, -3.11, 19.55], [-2.88, 0.0, 20.24], [-5.75, -3.11, 21.44], [-1.45, -0.01, 21.41], [-4.31, -4.33, 21.47], [-4.3, -1.89, 21.44], [-2.86, -0.0, 22.7], [-5.73, -3.07, 23.32], [-5.76, -6.16, 24.64], [-4.3, -3.11, 24.67], [-4.33, -1.17, 24.69], [-4.24, -5.03, 24.67], [-5.75, -3.18, 25.72], [-2.88, -6.22, 7.75], [-2.88, -3.11, 9.13], [-4.32, -0.0, 8.82], [-7.19, -4.26, 8.85], [-1.44, -1.96, 8.84], [-5.75, -0.01, 10.19], [-2.88, -3.11, 10.93], [-5.75, -0.0, 12.06], [-7.19, -3.11, 12.17], [-1.44, -1.22, 12.12], [-7.19, -5.0, 12.11], [-2.88, -3.11, 13.33], [0.0, 0.0, 14.02], [-2.88, -3.11, 15.23], [-4.31, 0.0, 15.23], [-7.19, -4.32, 15.23], [-1.44, -1.9, 15.23], [0.0, 0.0, 16.44], [-2.88, -3.11, 17.13], [0.0, 0.0, 18.34], [-1.44, -3.11, 18.34], [-1.44, -1.21, 18.34], [-7.19, -5.01, 18.34], [-2.88, -3.11, 19.55], [0.0, 0.0, 20.24], [-2.88, -3.11, 21.45], [-4.29, -0.0, 21.42], [-7.2, -4.33, 21.48], [-1.45, -1.9, 21.45], [-5.76, -0.04, 22.6], [-2.88, -3.05, 23.41], [-5.75, -0.02, 24.37], [-7.14, -3.08, 24.57], [-1.42, -1.15, 24.73], [-7.25, -5.02, 24.5], [-2.77, -3.13, 25.86], [-7.58, -6.1, 52.17], [-2.82, -1.36, 52.73], [-4.64, -2.65, 51.45], [-3.62, -5.05, 50.84], [-2.12, -0.83, 50.52], [-6.52, -2.68, 49.7], [-7.8, -4.62, 49.04], [-3.47, -0.24, 48.58], [-4.95, -2.2, 47.69], [-3.32, -4.15, 47.04], [-4.96, -6.09, 46.39], [-6.35, -1.83, 45.51], [-2.05, -3.68, 45.04], [-6.5, -5.57, 44.34], [-4.93, -1.25, 43.66], [-3.47, -3.1, 43.19], [-4.95, -5.06, 42.3], [-0.44, -0.79, 41.66], [-2.08, -2.72, 41.01], [-6.35, -4.69, 40.13], [-4.92, -0.31, 39.66], [-3.63, -2.21, 38.96], [-4.93, -4.11, 38.28], [-3.47, -5.95, 37.81], [-2.07, -1.7, 36.92], [-6.19, -3.64, 36.27], [-7.83, -5.58, 35.62], [-3.47, -1.32, 34.75], [-4.92, -3.17, 34.27], [-3.63, -5.07, 33.58], [-2.05, -0.74, 32.89], [-6.35, -2.59, 32.42], [-2.15, -4.49, 31.45], [-3.34, -0.25, 30.95], [-4.91, -2.24, 30.26], [-3.52, -4.24, 29.27], [-4.89, -6.2, 28.93], [-6.41, -1.76, 28.2], [-1.94, -3.67, 27.54], [-6.52, -5.85, 27.2]], "relaxed_positions_A": [[-5.75, -6.22, 7.75], [-5.75, -3.11, 9.13], [-1.44, -0.0, 8.82], [-4.31, -4.26, 8.85], [-4.31, -1.96, 8.84], [-2.87, -0.01, 10.19], [-5.75, -3.11, 10.93], [-2.88, -0.0, 12.06], [-4.31, -3.11, 12.17], [-4.31, -1.22, 12.12], [-4.31, -5.0, 12.11], [-5.75, -3.11, 13.33], [-2.88, 0.0, 14.02], [-5.75, -3.11, 15.23], [-1.44, 0.0, 15.23], [-4.31, -4.32, 15.23], [-4.31, -1.9, 15.23], [-2.88, 0.0, 16.44], [-5.75, -3.11, 17.13], [-2.88, 0.0, 18.34], [-4.31, -3.11, 18.34], [-4.31, -1.21, 18.34], [-4.31, -5.01, 18.34], [-5.75, -3.11, 19.55], [-2.88, 0.0, 20.24], [-5.75, -3.11, 21.46], [-1.46, -0.0, 21.43], [-4.31, -4.32, 21.45], [-4.31, -1.89, 21.42], [-2.86, -0.0, 22.7], [-5.73, -3.07, 23.32], [-5.76, -6.16, 24.7], [-4.29, -3.11, 24.68], [-4.33, -1.19, 24.66], [-4.24, -5.03, 24.67], [-5.74, -3.18, 25.72], [-2.88, -6.22, 7.75], [-2.88, -3.11, 9.13], [-4.32, -0.0, 8.82], [-7.19, -4.26, 8.85], [-1.44, -1.96, 8.84], [-5.75, -0.01, 10.19], [-2.88, -3.11, 10.93], [-5.75, -0.0, 12.06], [-7.19, -3.11, 12.17], [-1.44, -1.22, 12.12], [-7.19, -5.0, 12.11], [-2.88, -3.11, 13.33], [0.0, 0.0, 14.02], [-2.88, -3.11, 15.23], [-4.31, 0.0, 15.23], [-7.19, -4.32, 15.23], [-1.44, -1.9, 15.23], [0.0, 0.0, 16.44], [-2.88, -3.11, 17.13], [0.0, 0.0, 18.34], [-1.44, -3.11, 18.34], [-1.44, -1.21, 18.34], [-7.19, -5.01, 18.34], [-2.88, -3.11, 19.55], [0.0, 0.0, 20.24], [-2.88, -3.1, 21.47], [-4.29, 0.0, 21.44], [-7.2, -4.32, 21.46], [-1.45, -1.9, 21.44], [-5.76, -0.04, 22.6], [-2.88, -3.06, 23.39], [-5.75, -0.02, 24.38], [-7.14, -3.09, 24.57], [-1.42, -1.16, 24.7], [-7.24, -5.02, 24.48], [-2.77, -3.14, 25.84], [-7.59, -6.11, 52.15], [-2.84, -1.37, 52.71], [-4.65, -2.66, 51.43], [-3.63, -5.06, 50.82], [-2.13, -0.84, 50.5], [-6.54, -2.69, 49.69], [-7.82, -4.63, 49.02], [-3.48, -0.25, 48.57], [-4.96, -2.22, 47.67], [-3.33, -4.16, 47.02], [-4.97, -6.1, 46.38], [-6.36, -1.84, 45.5], [-2.06, -3.69, 45.03], [-6.52, -5.59, 44.33], [-4.94, -1.26, 43.64], [-3.49, -3.11, 43.17], [-4.96, -5.07, 42.28], [-0.46, -0.8, 41.64], [-2.1, -2.73, 40.99], [-6.36, -4.7, 40.11], [-4.94, -0.32, 39.64], [-3.64, -2.22, 38.94], [-4.94, -4.12, 38.26], [-3.49, -5.97, 37.79], [-2.08, -1.71, 36.9], [-6.21, -3.66, 36.26], [-7.85, -5.59, 35.61], [-3.49, -1.34, 34.73], [-4.94, -3.18, 34.26], [-3.64, -5.08, 33.56], [-2.07, -0.76, 32.87], [-6.36, -2.6, 32.4], [-2.18, -4.49, 31.45], [-3.35, -0.24, 30.9], [-4.95, -2.21, 30.25], [-3.53, -4.22, 29.24], [-4.87, -6.2, 28.93], [-6.4, -1.74, 28.13], [-1.95, -3.66, 27.54], [-6.53, -5.86, 27.18]], "largest_force_eV_per_A": 0.095}, "run_times": ["structure search with the learned potential PET-MAD and D3 (112 atoms): 348 s on 16 vCPUs (AMD EPYC).", "r²SCAN+rVV10 potentials and edges of a bulk crystal in our DFT code, 2 runs (6 to 8 atoms): 4 to 7 s each on 16 vCPUs (AMD EPYC, Intel Xeon).", "HSE06 band edges of a bulk crystal in our DFT code, 2 runs (6 to 8 atoms): 5 to 15 s each on 16 vCPUs (AMD EPYC).", "r²SCAN+rVV10 relaxation of a slab in our DFT code, 5 runs (40 to 112 atoms): 48 to 809 s each on 16 vCPUs (AMD EPYC, Intel Xeon).", "r²SCAN+rVV10 single point of a slab in our DFT code, 5 runs (40 to 112 atoms): 41 to 173 s each on 16 vCPUs (AMD EPYC, Intel Xeon)."]}